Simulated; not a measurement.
{"formula": "Ca2Au3Si", "space_group": "Cm", "property": "Bader charges", "method": {"name": "r²SCAN, with Bader's analysis of the density", "program": "our DFT code", "known_error": "In our tests on over 100 crystals, our DFT code's and VASP's mean charges of an element differed by 0.01 e in the median, and by about 0.3 e at most, in perchlorates, where our DFT code's match a calculation with all the electrons."}, "notes": ["Sites are numbered by element in the order of the structure's list, and are given only where an element's atoms differ by 0.05 e or more.", "A Bader charge is not an oxidation state: in a salt it's usually smaller, and in an alloy it also counts how the atoms share the space.", "Our own script averages the atoms' charges, and gives any maximum of the density on a bond between two like atoms of a non-metal or metalloid to those atoms.", "Electrons between the atoms, as in an electride, count as an atom's unless the density has a maximum there.", "The values leave out spin–orbit coupling."], "caution": "The crystal's structure or ground state is in some doubt; see the notes after the results.", "structure": {"cell": {"a": 10.624, "b": 4.505, "c": 7.269, "beta": 132.93}, "sites": [["Ca", "2a", 0, 0, 0], ["Ca", "2a", 0.0984, 0, 0.581], ["Au", "2a", 0.3619, 0, 0.1546], ["Au", "2a", 0.424, 0, 0.6424], ["Au", "2a", 0.7145, 0, 0.386], ["Si", "2a", 0.7291, 0, 0.0433]], "relaxed_in": "r²SCAN", "starting_structure": "a guess, made by putting other elements into another crystal's structure, and relaxing or resizing it with learned potentials"}, "values": {"mean_charges_e": {"Ca": 1.44, "Au": -1.03, "Si": 0.21}, "charges_of_unlike_sites_e": {"Au1": -1.15, "Au2": -0.98, "Au3": -0.96}, "mean_basin_volumes_Å3": {"Ca": 13.5, "Au": 27.5, "Si": 17.8}}, "ground_state": {"method": "r²SCAN", "program": "our DFT code", "energy_above_hull_meV_per_atom": 0, "magnetic_order": "none"}, "notes_on_the_results": {"notes": ["The remaining notes are on the crystal's structure and ground state.", "Learned potentials relaxed some other structures of this formula and put them higher, and DFT didn't calculate them, so one may still be lower."]}, "run_times": {"this_property": ["Our DFT code, r²SCAN single point with Bader charges (6 atoms, 768 k-points): 44 s on 4 vCPUs (AMD EPYC)."]}}